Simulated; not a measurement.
{"formula": "Ba3TiIr2O9", "space_group": "P6_3/mmc", "property": "phonon spectrum", "method": {"name": "harmonic phonons by finite displacements in r²SCAN", "program": "The DFT code for the forces and phonopy 4.13 for the interpolation, with our own scripts for the force constants and sums", "known_error": "In our tests on crystals that r²SCAN makes magnetic metals, the highest optical frequency at Γ, without any longitudinal shift, was typically 4% from the measured one and at worst 19% (12 crystals), but it gave a stable ferromagnet (hcp Co) a large imaginary mode in two programs."}, "notes": ["The force constants are from frozen waves at 4 distinct wavevectors, on a superlattice that is at least 11 Å across. The softest waves were calculated again with more k-points.", "The electrons are smeared by 0.15 eV, which weakens any anomaly that comes from the Fermi surface.", "The sums over the modes are given whether or not the crystal survives to each temperature, and leave out anharmonicity, thermal expansion, the electrons' part and the spins' part.", "The k-points can move a metal's low modes far: in our tests a denser mesh raised one by half in one metal, and made a large imaginary one real in another.", "The spectrum is that of this magnetic state, and weak moments that the real metal lacks could hide an instability.", "An instability that the Fermi surface causes between the calculated wavevectors could be missed, as could a weak one to a uniform strain.", "The Debye temperature is that of a Debye spectrum with the same mean frequency, and can lie far from the usual one, which rests on the sound waves.", "The dispersion's lines are in the reciprocal axes of the conventional cell, and run from Γ up to the wave that doubles the primitive cell. A point with * is interpolated, which is least sure for the lowest branches, and can make a real mode imaginary.", "The values leave out spin–orbit coupling.", "The remaining notes are on the crystal's structure and ground state.", "Without a U, r²SCAN can turn an insulating oxide or halide with moments into a metal.", "The magnetic orders were compared without spin–orbit coupling, which is strong on Ir, and can change which is lowest.", "r²SCAN can give a metal moments that are too large, or that the real one lacks, and can choose the wrong order."], "caution": "Some of these results are doubtful; see the notes after them.", "structure": {"cell": {"a": 5.711, "c": 14.235}, "sites": [["Ba", "2b", 0, 0, 0.25], ["Ba", "4f", "1/3", "2/3", 0.0892], ["Ti", "2a", 0, 0, 0], ["Ir", "4f", "1/3", "2/3", 0.6569], ["O", "6h", 0.5125, 0.025, 0.25], ["O", "12k", 0.1642, 0.3284, 0.5785]], "relaxed_in": "r²SCAN", "starting_structure": "a guess, made by putting other elements into another crystal's structure, and relaxing or resizing it with learned potentials"}, "values": {"has_imaginary_modes": false, "highest_frequency_cm-1": 755, "optical_frequencies_at_gamma_cm-1": [59, 59, 66, 66, 88, 90, 92, 92, 92, 99, 102, 106, 106, 106, 118, 118, 124, 124, 128, 128, 129, 129, 130, 136, 136, 151, 177, 177, 177, 205, 216, 219, 229, 229, 233, 233, 256, 268, 268, 271, 271, 274, 277, 277, 281, 285, 285, 301, 305, 310, 310, 326, 329, 329, 338, 344, 344, 374, 374, 375, 381, 381, 392, 450, 450, 450, 450, 469, 475, 521, 521, 525, 532, 532, 537, 547, 547, 556, 556, 559, 559, 575, 575, 615, 616, 752, 755], "frequencies_at_zone_boundary_cm-1": {"A": [32, 32, 32, 32, 62, 62, 83, 83, 83, 83, 94, 94, 99, 99, 112, 112, 113, 113, 113, 113, 124, 124, 124, 124, 134, 134, 134, 134, 169, 169, 196, 196, 196, 196, 201, 201, 254, 254, 258, 258, 258, 258, 264, 264, 274, 274, 274, 274, 298, 298, 298, 298, 316, 316, 319, 319, 338, 338, 338, 338, 378, 378, 378, 378, 384, 384, 450, 450, 450, 450, 472, 472, 526, 526, 526, 526, 530, 530, 552, 552, 552, 552, 570, 570, 570, 570, 614, 614, 754, 754], "M": [74, 76, 80, 81, 83, 86, 86, 89, 90, 93, 96, 96, 97, 100, 104, 108, 108, 110, 119, 124, 125, 126, 129, 136, 141, 141, 158, 173, 174, 181, 193, 211, 215, 216, 220, 235, 238, 238, 245, 246, 253, 262, 262, 268, 273, 275, 282, 287, 303, 308, 309, 312, 325, 326, 328, 334, 336, 345, 345, 352, 357, 365, 375, 386, 399, 403, 449, 450, 451, 462, 467, 469, 518, 523, 524, 526, 530, 531, 533, 544, 546, 556, 556, 559, 562, 566, 591, 595, 737, 738], "L": [76, 76, 82, 82, 83, 83, 87, 87, 91, 91, 97, 97, 98, 98, 106, 106, 107, 107, 123, 123, 125, 125, 134, 134, 139, 139, 164, 164, 190, 190, 191, 191, 219, 219, 229, 229, 240, 240, 241, 241, 261, 261, 265, 265, 267, 267, 299, 299, 299, 299, 311, 311, 319, 319, 325, 325, 348, 348, 350, 350, 361, 361, 381, 381, 402, 402, 451, 451, 456, 456, 467, 467, 521, 521, 525, 525, 532, 532, 539, 539, 546, 546, 558, 558, 565, 565, 593, 593, 738, 738]}, "dispersion_cm-1": {"(ζ, 0, 0)": {"ζ = 0": [0, 0, 0, 59, 59, 66, 66, 88, 90, 92, 92, 92, 99, 102, 106, 106, 106, 118, 118, 124, 124, 128, 128, 129, 129, 130, 136, 136, 151, 177, 177, 177, 205, 216, 219, 229, 229, 233, 233, 257, 268, 268, 271, 271, 274, 277, 277, 281, 285, 285, 301, 305, 310, 310, 326, 329, 329, 338, 344, 344, 374, 374, 375, 381, 381, 392, 450, 450, 450, 450, 469, 475, 521, 521, 525, 532, 532, 537, 547, 547, 556, 556, 559, 559, 575, 575, 615, 616, 752, 755], "ζ = 1/4*": [44, 46, 71, 72, 75, 79, 82, 87, 91, 92, 100, 100, 102, 102, 105, 107, 109, 109, 111, 126, 126, 127, 127, 132, 133, 137, 141, 145, 170, 184, 185, 193, 204, 217, 220, 225, 230, 240, 242, 256, 264, 266, 267, 270, 270, 275, 286, 287, 299, 299, 300, 304, 311, 320, 321, 322, 336, 337, 348, 363, 366, 366, 376, 387, 389, 395, 449, 449, 452, 456, 468, 474, 522, 523, 529, 530, 530, 535, 537, 546, 546, 551, 557, 560, 566, 571, 606, 606, 745, 746], "ζ = 1/2": [74, 76, 80, 81, 83, 86, 86, 89, 90, 93, 96, 96, 97, 100, 104, 108, 108, 110, 119, 124, 125, 126, 129, 136, 141, 141, 158, 173, 174, 181, 193, 211, 215, 216, 220, 235, 238, 238, 245, 246, 253, 262, 262, 268, 273, 275, 282, 287, 303, 308, 309, 312, 325, 326, 328, 334, 336, 345, 345, 352, 357, 365, 375, 386, 399, 403, 449, 450, 451, 462, 467, 469, 518, 523, 524, 526, 530, 531, 533, 544, 546, 556, 556, 559, 562, 566, 591, 595, 737, 738]}, "(ζ, ζ, 0)": {"ζ = 0": [0, 0, 0, 59, 59, 66, 66, 88, 90, 92, 92, 92, 99, 102, 106, 106, 106, 118, 118, 124, 124, 128, 128, 129, 129, 130, 136, 136, 151, 177, 177, 177, 205, 216, 219, 229, 229, 233, 233, 257, 268, 268, 271, 271, 274, 277, 277, 281, 285, 285, 301, 305, 310, 310, 326, 329, 329, 338, 344, 344, 374, 374, 375, 381, 381, 392, 450, 450, 450, 450, 469, 475, 521, 521, 525, 532, 532, 537, 547, 547, 556, 556, 559, 559, 575, 575, 615, 616, 752, 755], "ζ = 1/3*": [77, 77, 80, 80, 82, 83, 91, 91, 91, 93, 96, 96, 96, 96, 98, 114, 114, 114, 114, 115, 118, 138, 138, 146, 146, 154, 154, 170, 186, 186, 202, 202, 208, 211, 219, 219, 245, 245, 247, 247, 252, 266, 266, 270, 287, 287, 291, 294, 294, 302, 312, 312, 314, 314, 323, 325, 347, 349, 349, 355, 367, 367, 382, 382, 391, 391, 446, 455, 457, 457, 465, 465, 518, 518, 529, 529, 529, 539, 540, 542, 542, 551, 557, 557, 565, 565, 588, 588, 734, 736], "ζ = 1/2": [74, 76, 80, 81, 83, 86, 86, 89, 90, 93, 96, 96, 97, 100, 104, 108, 108, 110, 119, 124, 125, 126, 129, 136, 141, 141, 158, 173, 174, 181, 193, 211, 215, 216, 220, 235, 238, 238, 245, 246, 253, 262, 262, 268, 273, 275, 282, 287, 303, 308, 309, 312, 325, 326, 328, 334, 336, 345, 345, 352, 357, 365, 375, 386, 399, 403, 449, 450, 451, 462, 467, 469, 518, 523, 524, 526, 530, 531, 533, 544, 546, 556, 556, 559, 562, 566, 591, 595, 737, 738]}, "(0, 0, ζ)": {"ζ = 0": [0, 0, 0, 59, 59, 66, 66, 88, 90, 92, 92, 92, 99, 102, 106, 106, 106, 118, 118, 124, 124, 128, 128, 129, 129, 130, 136, 136, 151, 177, 177, 177, 205, 216, 219, 229, 229, 233, 233, 257, 268, 268, 271, 271, 274, 277, 277, 281, 285, 285, 301, 305, 310, 310, 326, 329, 329, 338, 344, 344, 374, 374, 375, 381, 381, 392, 450, 450, 450, 450, 469, 475, 521, 521, 525, 532, 532, 537, 547, 547, 556, 556, 559, 559, 575, 575, 615, 616, 752, 755], "ζ = 1/4*": [16, 16, 33, 47, 47, 74, 74, 82, 89, 89, 92, 94, 98, 103, 105, 108, 108, 116, 116, 122, 123, 123, 126, 126, 131, 131, 136, 136, 156, 182, 182, 185, 188, 214, 214, 214, 233, 246, 246, 258, 265, 265, 270, 272, 272, 272, 276, 276, 289, 289, 305, 306, 306, 311, 324, 330, 332, 332, 343, 343, 375, 375, 378, 381, 381, 390, 450, 450, 450, 450, 470, 474, 522, 522, 526, 530, 530, 535, 549, 549, 554, 554, 564, 564, 574, 574, 614, 615, 752, 755], "ζ = 1/2": [32, 32, 32, 32, 62, 62, 83, 83, 83, 83, 94, 94, 99, 99, 112, 112, 113, 113, 113, 113, 124, 124, 124, 124, 134, 134, 134, 134, 169, 169, 196, 196, 196, 196, 201, 201, 254, 254, 258, 258, 258, 258, 264, 264, 274, 274, 274, 274, 298, 298, 298, 298, 316, 316, 319, 319, 338, 338, 338, 338, 378, 378, 378, 378, 384, 384, 450, 450, 450, 450, 472, 472, 526, 526, 526, 526, 530, 530, 552, 552, 552, 552, 570, 570, 570, 570, 614, 614, 754, 754]}}, "density_of_states": {"bin_width_cm-1": 40, "percent_of_modes": [0, 4, 17, 9, 5, 5, 10, 9, 6, 6, 0, 7, 0, 12, 4, 1, 0, 0, 2]}, "mean_frequency_cm-1": 299, "mean_frequency_by_element_cm-1": {"Ba": 102, "Ti": 256, "Ir": 190, "O": 394}, "debye_temperature_of_the_mean_frequency_K": 574, "widest_gap_cm-1": 118, "branch_groups": [{"branches": 66, "range_cm-1": [0, 403], "kinetic_energy_percent": {"O": 47, "Ba": 27, "Ir": 17}}, {"branches": 6, "range_cm-1": [446, 475], "kinetic_energy_percent": {"O": 92}}, {"branches": 14, "range_cm-1": [516, 575], "kinetic_energy_percent": {"O": 96}}, {"branches": 2, "range_cm-1": [588, 616], "kinetic_energy_percent": {"O": 94}}, {"branches": 2, "range_cm-1": [734, 755], "kinetic_energy_percent": {"O": 98}}], "zero_point_energy_meV_per_atom": 55.6, "vibrational_free_energy_meV_per_atom": {"50 K": 55, "100 K": 53, "200 K": 41, "298 K": 21, "600 K": -79, "1000 K": -268}, "vibrational_entropy_J_per_K_mol_atoms": {"50 K": 2.0, "100 K": 6.7, "200 K": 16.0, "298 K": 23.5, "600 K": 39.1, "1000 K": 51.4}, "isochoric_heat_capacity_J_per_K_mol_atoms": {"50 K": 4.2, "100 K": 9.8, "200 K": 17.0, "298 K": 20.4, "600 K": 23.6, "1000 K": 24.4}, "isochoric_specific_heat_at_298_K_J_per_g_K": 0.31, "mean_on_site_force_constant_N_per_m": {"Ba": 93, "Ti": 200, "Ir": 586, "O": 167}, "rms_displacement_along_one_axis_at_298_K_Å": {"Ba": 0.08, "Ti": 0.066, "Ir": 0.053, "O": 0.083}, "rms_displacement_along_one_axis_at_0_K_Å": {"Ba": 0.036, "Ti": 0.04, "Ir": 0.025, "O": 0.057}, "rms_displacement_by_axis_at_298_K_Å": {"Ba": {"c": 0.086, "perpendicular to c": 0.078}, "Ti": {"c": 0.064, "perpendicular to c": 0.066}, "Ir": {"c": 0.052, "perpendicular to c": 0.054}, "O": {"c": 0.082, "perpendicular to c": 0.083}}}, "ground_state": {"method": "r²SCAN", "program": "dft", "energy_above_hull_meV_per_atom": 0, "magnetic_order": "ferromagnetic"}, "notes_on_the_results": {"notes": ["The zone's boundary is listed only where a wave doubles the cell. The softest mode there has 44% of its kinetic energy on Ba, 36% on Ir and 15% on O, and moves the atoms mostly perpendicular to c.", "It's calculated as a metal, without LO–TO splitting, so if the real crystal has a gap, the top of each band of modes may be too low.", "The forces are those of its calculated ferromagnetic order at 0 K.", "The remaining notes are on the crystal's structure and ground state.", "The Ir ions lie on a symmetry axis and, by a rough count from the net moment, may have their d level partly filled, and no run started from a Jahn–Teller distortion that alternates from ion to ion. So r²SCAN could have missed a gap that needs such a distortion, or an order of the orbitals or charges.", "The ground state's Fermi level lies about 0.5 eV below a gap of about 1.6 eV, with 4 holes between them for every 30 atoms.", "Spin–orbit coupling takes the ground state's largest spin moment from 0.48 to 0.29 μB."]}, "run_times": {"this_property": ["r²SCAN single point, 57 runs (spin-polarised): from 35 s (30 atoms, 192 k-points) to 8.2 min (60 atoms, 200 k-points) on 16 vCPUs, summing to 3.5 h.", "phonopy, phonon spectrum and thermal properties from given force constants (30 atoms): 4 s on 4 vCPUs (AMD EPYC).", "phonopy, phonon density of states from given force constants (30 atoms): 3 s on 4 vCPUs (AMD EPYC).", "phonopy, phonon dispersion from given force constants (30 atoms): 3 s on 4 vCPUs (AMD EPYC).", "Together these used 56 vCPU-hours."]}}